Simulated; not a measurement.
{"property": "how strain changes a point defect's energies", "host": "bixbyite Y2O3", "formula": "Y2O3", "defect": "F on a site of O paired with an interstitial H", "symbol": "F_O–H_i", "method": "Plane-wave PAW DFT, in a supercell of 160 sites with one k-point away from Γ, Gaussian smearing of 0.01 eV and no symmetry, at 0 K and without vibrations, dispersion or spin–orbit coupling. Each charge starts from its own lowest site, structure and spin, which a search of many sites, rebonded shapes and random moves had found in r²SCAN and HSE06, without strain and with an older build. HSE06 relaxed the atoms to 0.005 eV/Å without strain, and to 0.01 at each strain of the series. DD-r²SCAN and r²SCAN each moved the atoms again, without strain. Each method has its own lattice and elastic constants, and its cutoff's middle is 510 eV in HSE06, 570 eV in DD-r²SCAN and 570 eV in r²SCAN. DD-r²SCAN is a dielectric-dependent global hybrid on r²SCAN, whose 26.7% of exact exchange is the inverse of r²SCAN's optical permittivity. Each relaxed cell was searched for lower electronic states, with an open shell's net spin held. A strained one starts from the unstrained structure and magnetic order, so another form may come lower under strain. Dipoles come from the stress less the perfect supercell's, averaged over the defect's own symmetry. Charged formation energies have Kumagai and Oba's correction, with r²SCAN's static permittivity and its slope in the strain. Their dipoles take the band edge's own slope, in place of the program's estimated offset.", "known_error": "Against measurements, and as a share of their mean size, HSE06 missed the volumes of 12 dopants in Si, Ge, GaAs and diamond by 20% on average, the pressure shifts of 16 levels in Si, Ge, GaAs and InP by 19%, and the traceless dipoles of 6 defects in Si and diamond by 26%, with every clear sign right. Most of those levels' shifts are largely the band's own. No other host was checked, and so no oxide or nitride.", "definitions": "Strain and stress are positive in tension. The conventional cell's a lies along x and its b in the plane of x and y, and tensors are listed as xx, yy, zz, yz, xz and xy. The elastic dipole is minus the formation energy's slope in the strain, with the atoms' chemical potentials fixed. The relaxation volume is that energy's slope in the pressure, where 1 Å³ is 6.24 meV/GPa. It's the crystal's change of volume at a fixed number of sites. An atom's listed neighbours are only its nearest, and may leave out bonds that are over about a tenth longer. A charged defect's values depend on where its electrons go, and have the Fermi level tied to the valence band's top unless they name the conduction band. Where a strain splits either edge, dipoles and slopes take its mean, while the series takes the highest valence state and the lowest conduction one. Under biaxial strain the crystal is a film on the named plane with a free face, and under uniaxial stress a bar along the named direction with free sides, both by linear elasticity. Slopes are for the printed orientation under each equivalent plane or direction. The series takes at each sign the one that lowers the energy most, as if the defect could turn. Each charge is oriented and turned by itself, so the difference of two charges' printed slopes needn't be a level's. The values hold only for the printed form and its copies under the host's symmetry. Any form on an unlike site or along an unlike bond wasn't strained, though it can lie close in energy and have slopes of the other sign.", "notes": ["At the charge +2: In the search this pair lay above its separated parts at every Fermi level, so it isn't bound, and would last only while they can't move.", "By the search it can also take the charge -2, at which it wasn't strained.", "All the methods share a supercell and k-point that needn't have the host's symmetry. Where an unpaired electron has nearly equal orbitals to choose from, that can pick one or turn the dipole."], "host_crystal": {"space_group": "Ia-3", "a_b_c_Å": {"HSE06": [10.587, 10.587, 10.587], "DD-r²SCAN": [10.566, 10.566, 10.566], "r²SCAN": [10.609, 10.609, 10.609]}, "volume_per_atom_Å3": {"HSE06": 14.83, "DD-r²SCAN": 14.75, "r²SCAN": 14.93}, "bulk_modulus_GPa": {"HSE06": 149, "DD-r²SCAN": 156, "r²SCAN": 149}, "elastic_constants_in_HSE06_GPa": {"C11": 226, "C12": 110, "C44": 76}, "band_gap_eV": {"HSE06": 5.69, "DD-r²SCAN": 6.87, "r²SCAN": 4.67}, "gap_under_pressure_meV_per_GPa": {"HSE06": 28.9, "DD-r²SCAN": 29.2, "r²SCAN": 27.2}, "dipole_to_add_per_unit_charge_for_the_conduction_band_in_HSE06_eV": [4.3, 4.3, 4.3, 0.0, 0.0, 0.0]}, "states": [{"charge": 2, "net_spin_μB": 0, "structure_in_HSE06": {"point_group_within_0.1_Å": "1", "in_words": "One H lies between the sites, with 1 O at 0.99 Å. One F has 4 Y at 2.34 to 2.49 Å, and lies on a site of O, which in the perfect crystal has 4 neighbours at a mean 2.28 Å. The host's other largest moves are O by 0.34 Å.", "nearest_atoms_Å": ["F -0.70 0.56 1.19", "H 0.69 -0.56 -1.19", "O 0.00 0.07 -1.51", "Y -1.76 2.27 2.39", "Y 1.03 -0.90 2.01", "Y -1.83 -0.92 -0.34", "Y 0.70 1.98 -0.31"]}, "Bader_charges_and_volumes_in_HSE06": "H +0.59 e and 1.7 Å³; F -0.87 e and 14.2 Å³; the perfect host's O -1.49 e and 16.2 Å³; the perfect host's Y +2.23 e and 12.8 Å³", "elastic_dipole_eV": {"HSE06": [3.5, 4.2, 6.3, 0.6, 0.1, 1.1], "DD-r²SCAN": [3.2, 4.0, 6.0, 0.6, 0.0, 1.2], "r²SCAN": [3.3, 4.1, 6.0, 0.6, 0.1, 1.2]}, "relaxation_volume_Å3": {"HSE06": 5.0, "DD-r²SCAN": 4.5, "r²SCAN": 4.8}, "relaxation_volume_with_the_Fermi_level_at_the_conduction_band_Å3": {"HSE06": 14.3, "DD-r²SCAN": 13.9, "r²SCAN": 13.5}, "slopes_of_the_formation_energy": {"meV_per_%_of_biaxial_strain": {"(0 0 1)": {"HSE06": -16, "DD-r²SCAN": -13, "r²SCAN": -14}, "(0 1 0)": {"HSE06": -56, "DD-r²SCAN": -52, "r²SCAN": -53}, "(1 0 0)": {"HSE06": -71, "DD-r²SCAN": -67, "r²SCAN": -67}}, "meV_per_%_of_strain_under_uniaxial_stress": {"[1 1 0]": {"HSE06": -19, "DD-r²SCAN": -19, "r²SCAN": -20}, "[1 -1 0]": {"HSE06": 7, "DD-r²SCAN": 9, "r²SCAN": 9}, "[1 0 -1], [0 1 -1]": {"HSE06": -21, "DD-r²SCAN": -20, "r²SCAN": -20}, "[1 0 1]": {"HSE06": -24, "DD-r²SCAN": -21, "r²SCAN": -22}, "[0 1 1]": {"HSE06": -36, "DD-r²SCAN": -34, "r²SCAN": -34}}}}, {"charge": 0, "net_spin_μB": 0, "structure_in_HSE06": {"point_group_within_0.1_Å": "1", "in_words": "One F has 4 Y at 2.33 to 2.56 Å, and lies on a site of O, which in the perfect crystal has 4 neighbours at a mean 2.28 Å. One H lies between the sites, with 4 Y at 2.18 to 2.34 Å and 6 O at 2.52 to 2.59 Å.", "nearest_atoms_Å": ["F 1.41 1.16 1.44", "H -1.41 -1.16 -1.43", "Y -0.14 0.27 -0.40", "Y -2.90 -0.04 -2.79", "Y -2.53 -2.53 0.07", "Y -0.05 -2.52 -2.77", "Y 3.12 -0.02 2.49", "Y -0.04 2.77 2.45", "Y 2.72 2.73 0.07", "O -3.89 -1.61 -1.47", "O -0.94 -1.21 1.06", "O -1.37 1.33 -1.90", "O -1.35 -1.10 -4.01", "O -1.46 -3.75 -1.47", "O 1.18 -1.23 -1.35"]}, "Bader_charges_and_volumes_in_HSE06": "F -0.87 e and 14.5 Å³; H -0.67 e and 8.1 Å³", "elastic_dipole_eV": {"HSE06": [4.2, 3.6, 3.4, 0.1, 0.9, 0.4], "DD-r²SCAN": [4.0, 3.5, 3.4, 0.1, 0.8, 0.5], "r²SCAN": [3.9, 3.4, 3.3, 0.0, 0.8, 0.5]}, "relaxation_volume_Å3": {"HSE06": 4.0, "DD-r²SCAN": 3.8, "r²SCAN": 3.8}, "slopes_of_the_formation_energy": {"meV_per_%_of_biaxial_strain": {"(0 0 1)": {"HSE06": -44, "DD-r²SCAN": -42, "r²SCAN": -41}, "(0 1 0)": {"HSE06": -41, "DD-r²SCAN": -39, "r²SCAN": -38}, "(1 0 0)": {"HSE06": -30, "DD-r²SCAN": -29, "r²SCAN": -27}}, "meV_per_%_of_strain_under_uniaxial_stress": {"[1 1 0]": {"HSE06": -23, "DD-r²SCAN": -23, "r²SCAN": -22}, "[1 -1 0], [0 1 1]": {"HSE06": -13, "DD-r²SCAN": -12, "r²SCAN": -11}, "[1 0 -1]": {"HSE06": -5, "DD-r²SCAN": -6, "r²SCAN": -5}, "[1 0 1]": {"HSE06": -27, "DD-r²SCAN": -26, "r²SCAN": -25}, "[0 1 -1]": {"HSE06": -11, "DD-r²SCAN": -11, "r²SCAN": -10}}}}, {"charge": -1, "net_spin_μB": 1, "structure_in_HSE06": {"point_group_within_0.04_Å": "1", "in_words": "One H lies between the sites, with 4 Y at 2.29 to 2.42 Å, 1 F at 2.47 Å and 5 O at 2.54 to 2.68 Å. One F has 4 Y at 2.34 to 2.45 Å, 1 H at 2.47 Å and 1 O at 2.77 Å, and lies 0.20 Å from a site of O, which in the perfect crystal has 4 neighbours at a mean 2.28 Å. The largest moments, in μB, are 0.22 on Y.", "nearest_atoms_Å": ["F 0.05 1.21 -0.27", "H -0.05 -1.21 0.27", "Y -1.58 -0.26 -1.15", "Y 1.41 0.12 1.47", "Y 1.60 2.73 -1.14", "Y -1.15 -2.68 1.74", "Y -1.28 2.59 1.16", "Y 1.32 -2.66 -1.09", "O 0.44 -1.39 2.75", "O -2.52 -1.79 0.19", "O 0.02 -1.23 -2.33", "O 2.56 -1.40 0.33", "O -0.08 -3.88 0.20", "O 0.29 3.90 0.32"]}, "elastic_dipole_eV": {"HSE06": [6.5, 5.1, 5.9, -1.8, -0.1, 0.1], "DD-r²SCAN": [6.5, 5.1, 5.9, -1.8, -0.1, 0.1], "r²SCAN": [6.3, 4.9, 5.7, -1.8, -0.1, 0.1]}, "relaxation_volume_Å3": {"HSE06": 6.3, "DD-r²SCAN": 6.0, "r²SCAN": 6.0}, "relaxation_volume_with_the_Fermi_level_at_the_conduction_band_Å3": {"HSE06": 1.7, "DD-r²SCAN": 1.3, "r²SCAN": 1.7}, "slopes_of_the_formation_energy": {"meV_per_%_of_biaxial_strain": {"(0 0 1)": {"HSE06": -59, "DD-r²SCAN": -57, "r²SCAN": -55}, "(0 1 0)": {"HSE06": -74, "DD-r²SCAN": -74, "r²SCAN": -70}, "(1 0 0)": {"HSE06": -46, "DD-r²SCAN": -45, "r²SCAN": -43}}, "meV_per_%_of_strain_under_uniaxial_stress": {"[1 1 0]": {"HSE06": -25, "DD-r²SCAN": -24, "r²SCAN": -23}, "[1 -1 0]": {"HSE06": -22, "DD-r²SCAN": -22, "r²SCAN": -21}, "[1 0 -1]": {"HSE06": -30, "DD-r²SCAN": -31, "r²SCAN": -30}, "[1 0 1]": {"HSE06": -29, "DD-r²SCAN": -28, "r²SCAN": -27}, "[0 1 -1]": {"HSE06": -40, "DD-r²SCAN": -40, "r²SCAN": -39}, "[0 1 1]": {"HSE06": 3, "DD-r²SCAN": 4, "r²SCAN": 5}}}}], "levels": [{"transition": "(+2/0)", "above_the_valence_band_eV": {"HSE06": 3.16, "DD-r²SCAN": 3.81, "r²SCAN": 2.33}, "growth_of_its_distance_from_the_valence_band_meV_per_GPa": {"HSE06": -3, "DD-r²SCAN": -2, "r²SCAN": -3}, "growth_of_its_distance_from_the_conduction_band_meV_per_GPa": {"HSE06": 32, "DD-r²SCAN": 32, "r²SCAN": 30}}, {"transition": "(0/-1)", "above_the_valence_band_eV": {"HSE06": 5.37, "DD-r²SCAN": 6.09, "r²SCAN": 4.55}, "growth_of_its_distance_from_the_valence_band_meV_per_GPa": {"HSE06": 14, "DD-r²SCAN": 14, "r²SCAN": 14}, "growth_of_its_distance_from_the_conduction_band_meV_per_GPa": {"HSE06": 15, "DD-r²SCAN": 15, "r²SCAN": 13}}], "agreement_of_the_methods": "Each of the defect's volumes and slopes has 3 methods. Of the 31 that aren't close to zero, they agree on every sign, and their range is a median 7% of the largest size. They agree on the order of the charges' volumes.", "series_in_HSE06": {"hydrostatic_pressure": {"volume_change_%": [-1.5, 0.0, 1.5], "pressure_GPa": [2.31, 0.0, -2.16], "band_gap_eV": [5.75, 5.685, 5.621], "charge_+2": {"change_in_formation_energy_meV": [68, 0, -71], "the_same_at_the_conduction_band_meV": [198, 0, -200], "mean_distance_from_H_to_its_1_nearest_O_Å": [0.987, 0.986, 0.985], "mean_distance_from_F_to_its_4_nearest_Y_Å": [2.399, 2.415, 2.43]}, "charge_0": {"change_in_formation_energy_meV": [56, 0, -57], "mean_distance_from_F_to_its_4_nearest_Y_Å": [2.418, 2.433, 2.449], "mean_distance_from_H_to_its_4_nearest_Y_Å": [2.275, 2.286, 2.297]}, "charge_-1": {"change_in_formation_energy_meV": [87, 0, -87], "mean_distance_from_H_to_its_4_nearest_Y_Å": [2.332, 2.345, 2.358], "mean_distance_from_F_to_its_4_nearest_Y_Å": [2.373, 2.386, 2.4]}, "(+2/0)_above_the_valence_band_eV": [3.15, 3.157, 3.164], "(0/-1)_above_the_valence_band_eV": [5.406, 5.345]}, "biaxial_strain_on_(0 0 1)_unless_another_is_named": {"strain_%": [-2.0, -1.0, 0.0, 1.0, 2.0], "stress_GPa": [-4.82, -2.34, 0.0, 2.22, 4.31], "volume_change_per_unit_strain": 1.02, "band_gap_eV": [5.732, 5.714, 5.685, 5.617, 5.537], "rise_of_the_valence_top_beyond_its_mean_slope_meV": [33, 13, 0, 23, 56], "charge_+2": {"plane": ["(0 0 1)", "(0 0 1)", null, "(1 0 0)", "(1 0 0)"], "change_in_formation_energy_meV": [75, 36, 0, -27, -39], "the_same_at_the_conduction_band_meV": [169, 94, 0, -164, -336], "mean_distance_from_H_to_its_1_nearest_O_Å": [0.996, 0.99, 0.986, 0.986, 0.986], "mean_distance_from_F_to_its_4_nearest_Y_Å": [2.388, 2.401, 2.415, 2.426, 2.437]}, "charge_0": {"plane": ["(1 0 0)", "(1 0 0)", null, "(0 0 1)", "(0 0 1)"], "change_in_formation_energy_meV": [70, 33, 0, -41, -76], "mean_distance_from_F_to_its_4_nearest_Y_Å": [2.419, 2.426, 2.433, 2.446, 2.459], "mean_distance_from_H_to_its_4_nearest_Y_Å": [2.271, 2.278, 2.286, 2.293, 2.299]}, "charge_-1": {"plane": ["(1 0 0)", "(1 0 0)", null, "(0 1 0)", "(0 1 0)"], "change_in_formation_energy_meV": [82, 38, 0, -90, -178], "mean_distance_from_H_to_its_4_nearest_Y_Å": [2.328, 2.336, 2.345, 2.354, 2.364], "mean_distance_from_F_to_its_4_nearest_Y_Å": [2.374, 2.38, 2.386, 2.396, 2.405]}, "(+2/0)_above_the_valence_band_eV": [3.154, 3.155, 3.157, 3.15, 3.138]}, "uniaxial_stress_along_[1 1 0]_unless_another_is_named": {"strain_%": [-1.0, 0.0, 1.0], "stress_GPa": [-1.86, 0.0, 1.8], "volume_change_per_unit_strain": 0.41, "band_gap_eV": [5.696, 5.685, 5.658], "rise_of_the_valence_top_beyond_its_mean_slope_meV": [5, 0, 8], "charge_+2": {"direction": ["[1 -1 0]", null, "[0 1 1]"], "change_in_formation_energy_meV": [1, 0, -22], "the_same_at_the_conduction_band_meV": [23, 0, -77], "mean_distance_from_H_to_its_1_nearest_O_Å": [0.989, 0.986, 0.985], "mean_distance_from_F_to_its_4_nearest_Y_Å": [2.407, 2.415, 2.422]}, "charge_0": {"direction": ["[1 0 -1]", null, "[1 0 1]"], "change_in_formation_energy_meV": [5, 0, -27], "mean_distance_from_F_to_its_4_nearest_Y_Å": [2.432, 2.433, 2.442], "mean_distance_from_H_to_its_4_nearest_Y_Å": [2.282, 2.286, 2.288]}, "charge_-1": {"direction": ["[0 1 1]", null, "[0 1 -1]"], "change_in_formation_energy_meV": [-9, 0, -47], "mean_distance_from_H_to_its_4_nearest_Y_Å": [2.341, 2.345, 2.348], "mean_distance_from_F_to_its_4_nearest_Y_Å": [2.384, 2.386, 2.389]}, "(+2/0)_above_the_valence_band_eV": [3.159, 3.157, 3.154]}}, "run_times": ["HSE06 relaxation and search for lower states of the perfect supercell, in the DFT code (160 atoms): 39 s on one H200.", "HSE06 relaxation and search for lower states, in the DFT code, 3 runs (161 atoms): 35 to 54 s each on one H200.", "HSE06 relaxations and searches for lower states under strain of the perfect supercell, in the DFT code, 6 runs (160 atoms): 62 to 134 s each on one H200.", "HSE06 relaxations and searches for lower states under strain, in the DFT code, 3 runs (161 atoms): 216 to 254 s each on one H200.", "HSE06 relaxations and searches for lower states under strain of the perfect supercell, in the DFT code, 3 runs (160 atoms): 72 to 123 s each on one H100.", "DD-r²SCAN relaxation and search for lower states of the perfect supercell, in the DFT code (160 atoms): 51 s on one H200.", "DD-r²SCAN relaxation and search for lower states, in the DFT code, 3 runs (161 atoms): 52 to 78 s each on one H200.", "r²SCAN relaxation and search for lower states of the perfect supercell, in the DFT code (160 atoms): 117 s on 16 vCPUs (AMD EPYC).", "r²SCAN relaxation and search for lower states, in the DFT code, 3 runs (161 atoms): 150 to 581 s each on 16 vCPUs (AMD EPYC, Intel Xeon)."]}